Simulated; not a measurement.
{"formula": "Ba4Cu3ScO9", "space_group": "Pm-3n", "property": "magnetic ground state among collinear orders", "method": {"name": "r²SCAN", "program": "dft", "known_error": "On oxides and halides that come out as metals without a U in our tests, it told rightly whether a magnet has a net moment or is an antiferromagnet in 25 of 44, and gave moments to 32 of 38 that have no magnetic order. Its competing phases and elements may have used any of our builds. Put on one zero, their energies agreed within 0.13 meV per atom in nine of ten, but about one magnetic run in fifty ended in another state."}, "caution": "Some of these results are doubtful; see the notes after them.", "values": {"magnetic_order": "none", "kind_of_order_is_decided_in_this_method": true, "net_moment_μB_per_formula_unit": 0.0}, "structure": {"cell": {"a": 7.938}, "sites": [["Ba", "8e", 0.25, 0.25, 0.25], ["Cu", "6b", 0, 0.5, 0.5], ["Sc", "2a", 0, 0, 0], ["O", "6c", 0.25, 0, 0.5], ["O", "12f", 0.2665, 0, 0]], "relaxed_in": "r²SCAN", "starting_structure": "a guess, made by putting other elements into another crystal's structure, and relaxing or resizing it with learned potentials"}, "ground_state": {"method": "r²SCAN", "program": "dft", "energy_above_hull_meV_per_atom": 0}, "notes_on_the_results": {"notes": ["No lower state came from starting with parallel or opposed spins. The relaxation ended with a net 0.34 μB in its cell of 34 atoms, which counts as only a trace, so the final run had no spin.", "By the formula's charges, there are holes on its Cu or its anions, which r²SCAN may spread too far. So the real crystal may have moments or a gap, as most other salts with such holes do in our calculations."]}}